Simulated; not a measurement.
{"formula": "Nb2Ni9Au", "space_group": "P4/mmm", "property": "orbital make-up of the electronic states", "method": {"name": "r²SCAN, with Löwdin's projections of the states", "program": "our DFT code", "known_error": "In our tests on 61 crystals, our DFT code and VASP agreed within 0.05 eV on a centre and 1 point on a share nine times in ten, but another choice of orbitals often changes a share by 10 to 60% of itself, and typically moves a centre by 0.1 eV, or by 0.3 for an early metal's d and 0.7 for a metal's p."}, "notes": ["Our DFT code projects the states on free atoms' orbitals, made orthogonal by Löwdin's method, and our own script averages over energy, so counts and shares are approximate.", "A shell's centre is the mean energy of the middle 80% of its filled states, over all its element's atoms, and its marks are the means around their 10% and 90% points. Its count includes its share of the bonds, so a formally empty shell has one too.", "Energies are from the Fermi level, and states are counted down to −12 eV, or −17 for Nb 4d. A shell may have gaps between its marks, so its centre is a mean and needn't be a level. Weight in a distant band can pull a mark far out, and the centre too.", "Densities of states are of both spins, and are converged to about 5%, except beside narrow peaks and in dips. Those at the Fermi level are averaged over about 0.1 eV, so beside a steep edge they take in its tail.", "The rest of the states lies in shells that aren't named, such as most elements' outer s, or in no orbital, as between the atoms. Most metals' empty p shells aren't projected on, so their neighbours' counts and shares take in part of that weight.", "These states are calculated without spin–orbit coupling, which would split Au 5d."], "structure": {"cell": {"a": 3.644, "c": 10.938}, "sites": [["Nb", "2g", 0, 0, 0.3289], ["Ni", "1c", 0.5, 0.5, 0], ["Ni", "2e", 0, 0.5, 0.5], ["Ni", "2h", 0.5, 0.5, 0.3376], ["Ni", "4i", 0, 0.5, 0.1736], ["Au", "1a", 0, 0, 0]], "relaxed_in": "r²SCAN", "starting_structure": "a guess, made by putting other elements into a known structure and scaling its cell"}, "values": {"filled_shells": {"Nb 4d": {"electrons_per_atom": 4.4, "centre_eV": -3.61, "lower_mark_eV": -5.4, "upper_mark_eV": -1.3}, "Ni 3d": {"electrons_per_atom": 8.8, "centre_eV": -2.13, "lower_mark_eV": -4.0, "upper_mark_eV": -0.7}, "Au 5d": {"electrons_per_atom": 9.7, "centre_eV": -5.06, "lower_mark_eV": -6.2, "upper_mark_eV": -1.9}}, "states_at_the_fermi_level_per_eV_per_atom": 0.27, "mean_states_per_eV_per_atom_in_ranges_from_the_fermi_level": {"−1.5 to 0 eV": 1.51, "−0.3 to 0 eV": 0.49, "0 to 0.3 eV": 0.21, "0 to 1.5 eV": 0.82}, "shares_at_the_fermi_level_percent": {"Ni 3d": 63, "Nb 4d": 13, "Au 5d": 7, "the rest": 17}, "states_at_the_fermi_level_per_eV_per_atom_of_its_element": {"Nb 4d": 0.2, "Ni 3d": 0.23, "Au 5d": 0.22}}, "ground_state": {"method": "r²SCAN", "program": "our DFT code", "energy_above_hull_meV_per_atom": 53, "magnetic_order": "none"}, "notes_on_the_results": {"notes": ["Within 1.5 eV of the Fermi level the density of states, per eV and atom and averaged over about 0.1 eV, is highest (2.37) at the lower end of that range. Within 1.5 eV of the Fermi level it is lowest (0.15) at +0.30 eV."]}, "run_times": {"this_property": ["Our DFT code, r²SCAN single point with density of states (12 atoms, 400 k-points, 1,944-point k-mesh for the density of states): 25 s on 16 vCPUs (AMD EPYC)."]}}